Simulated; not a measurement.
{"formula": "Mg2As2O5", "space_group": "P-1", "property": "elastic stiffness", "method": {"name": "r²SCAN, from the stresses under strains of about 1% with the atoms relaxed, at 0 K", "program": "dft", "known_error": "In our tests of r²SCAN on semiconductors and insulators without moments, the bulk modulus was typically 6% from the measured one (167 crystals), and the shear modulus 4%, mostly too high (57)."}, "notes": ["The constants are the independent ones, in Voigt's notation, with x along a and y in the plane of a and b.", "The first three moduli are a polycrystal's, as Hill's means of Reuss's and Voigt's bounds, and they give the sound speeds and the Debye temperature. The hydrostatic bulk modulus is a single crystal's, in the limit of zero pressure. The minimum conductivity is Cahill's estimate of what vibrations alone would carry in the same solid fully disordered, at high temperature, and isn't the crystal's.", "An elastically stable crystal can still have unstable vibrations.", "The remaining notes are on the crystal's structure and ground state.", "The gap in r²SCAN is typically 20 to 30% too narrow, by our tests."], "values": {"bulk_modulus_GPa": 55.4, "shear_modulus_GPa": 34.4, "young_modulus_GPa": 85.6, "poisson_ratio": 0.24, "elastically_stable": true, "elastic_constants_GPa": {"C11": 152, "C12": 31.5, "C13": 46.1, "C22": 77.3, "C23": 35.4, "C33": 103, "C44": 37.3, "C55": 48.4, "C66": 29.2, "C14": -9.5, "C15": -1.4, "C16": -8.3, "C24": -14.4, "C25": 2.0, "C26": -14.6, "C34": -17.0, "C35": 0.2, "C36": 3.2, "C45": -3.5, "C46": -0.8, "C56": -5.9}, "density_g_per_cm3": 3.92, "hydrostatic_bulk_modulus_GPa": 48.7, "bulk_modulus_bounds_GPa": [48.7, 62.0], "shear_modulus_bounds_GPa": [31.3, 37.6], "universal_anisotropy_index": 1.3, "bulk_over_shear_modulus": 1.61, "young_moduli_along_x_y_z_GPa": [126, 53.6, 73.6], "linear_compressibilities_along_x_y_z_per_TPa": [3.42, 11.9, 5.2], "longitudinal_sound_speed_km_per_s": 5.09, "transverse_sound_speed_km_per_s": 2.97, "mean_sound_speed_km_per_s": 3.29, "debye_temperature_K": 415, "minimum_lattice_thermal_conductivity_W_per_m_K": 1.1}, "structure": {"cell": {"a": 6.22, "b": 9.055, "c": 9.217, "alpha": 68.06, "beta": 82.18, "gamma": 79.68}, "sites": [["Mg", "2i", 0.1, 0.4102, 0.1546], ["Mg", "2i", 0.1692, 0.7469, 0.5324], ["Mg", "2i", 0.3433, 0.0923, 0.3711], ["Mg", "2i", 0.3945, 0.6041, 0.8504], ["As", "2i", 0.1149, 0.9637, 0.7506], ["As", "2i", 0.2346, 0.7232, 0.1677], ["As", "2i", 0.2773, 0.2163, 0.9833], ["As", "2i", 0.2914, 0.3879, 0.4892], ["O", "2i", 0.1185, 0.7569, 0.772], ["O", "2i", 0.1199, 0.9576, 0.3616], ["O", "2i", 0.1278, 0.3216, 0.3892], ["O", "2i", 0.1735, 0.4271, 0.9109], ["O", "2i", 0.2283, 0.6096, 0.3799], ["O", "2i", 0.3265, 0.5641, 0.0969], ["O", "2i", 0.334, 0.0047, 0.6049], ["O", "2i", 0.3856, 0.2364, 0.1448], ["O", "2i", 0.4632, 0.6546, 0.6127], ["O", "2i", 0.4879, 0.7955, 0.1491]], "relaxed_in": "r²SCAN", "starting_structure": "a guess, made by putting other elements into another crystal's structure, and relaxing or resizing it with learned potentials"}, "ground_state": {"method": "r²SCAN", "program": "dft", "energy_above_hull_meV_per_atom": 0, "magnetic_order": "none"}, "run_times": {"this_property": ["r²SCAN relaxation in a fixed cell for the elastic constants, 13 runs (36 atoms, 45 k-points): from 21 s (3 steps) to 96 s (6 steps) on 16 vCPUs, summing to 9.9 min."]}}